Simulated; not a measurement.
{"series": "Pairs of Zr on a site of La with a defect on a site of La in hexagonal La2O3, at the charge 0", "what_changes": "the partner", "about": "These values are gathered from the members' own records, and the series may have further members that aren't given here. A pair of members is compared in the methods that have both. The methods disagree on it if two put it in opposite orders, each by more than any stated margin, and it's otherwise too close to tell if one is within that margin. Signs are counted likewise. A percentage is null where the mean size is within the margin. Agreement between methods doesn't show that they're right.", "quantities": [{"quantity": "the relaxation volume, in Å³", "methods_and_checks": ["Plane-wave PAW DFT, from supercells' stresses, with each method on its own lattice. Against measurements, and as a share of their mean size, HSE06 missed the volumes of 12 dopants in Si, Ge, GaAs and diamond by 20% on average, the pressure shifts of 16 levels in Si, Ge, GaAs and InP by 19%, and the traceless dipoles of 6 defects in Si and diamond by 26%, with every clear sign right. Most of those levels' shifts are largely the band's own. No other host was checked, and so no oxide or nitride."], "members": [{"member": "Hf on a site of La", "HSE06": -3.8, "DD-r²SCAN": -6.4, "r²SCAN": -6.5}, {"member": "Sr on a site of La", "HSE06": -4.5, "DD-r²SCAN": -6.2, "r²SCAN": -6.1}], "agreement": {"margin": 0.7, "all methods": {"on_each_member's_sign": {"agree": 2, "disagree": 0}, "on_each_pair's_order": {"agree": 0, "disagree": 0, "too_close_to_tell": 1}}, "DD-r²SCAN against HSE06": {"on_each_member's_sign": {"agree": 2, "disagree": 0}, "on_each_pair's_order": {"agree": 0, "disagree": 0, "too_close_to_tell": 1}, "mean_difference": -2.15, "mean_absolute_difference_as_percent_of_the_mean_size": 51.8, "mean_absolute_difference_in_changes_between_members_as_percent_of_their_mean_size": 128.6}, "r²SCAN against HSE06": {"on_each_member's_sign": {"agree": 2, "disagree": 0}, "on_each_pair's_order": {"agree": 0, "disagree": 0, "too_close_to_tell": 1}, "mean_difference": -2.15, "mean_absolute_difference_as_percent_of_the_mean_size": 51.8, "mean_absolute_difference_in_changes_between_members_as_percent_of_their_mean_size": 157.1}}}]}